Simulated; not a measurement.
{"formula": "Fr2AgAsI6", "space_group": "Fm-3m", "property": "band gap", "method": {"name": "HSE06, without phonons or spin–orbit coupling, but for the values that name the coupling", "program": "dft", "known_error": "In our tests on 80 compounds of Cu or Ag, HSE06 missed the measured gap by 0.35 eV on average, and was usually too narrow."}, "notes": ["HSE06's band edges were sought on its k-mesh, at points where the ground state's bands lie at or near their edges, and where its own levels pointed to a narrower gap. So a place that symmetry doesn't fix is usually taken from those bands, and is only rough.", "The change that spin–orbit coupling makes to the gap is from HSE06 made self-consistent with it.", "Coordinates of k are in the reciprocal axes of the conventional cell.", "The remaining notes are on the crystal's structure and ground state.", "Nearly all the compounds of Fr from which the hull is built are copies of like elements' compounds, so a missing competing phase is likelier than usual."], "structure": {"cell": {"a": 11.673}, "sites": [["Fr", "8c", 0.25, 0.25, 0.25], ["Ag", "4a", 0, 0, 0], ["As", "4b", 0.5, 0.5, 0.5], ["I", "24e", 0.2538, 0, 0]], "relaxed_in": "r²SCAN+rVV10", "starting_structure": "a guess, made by putting other elements into a known structure and scaling its cell"}, "values": {"band_gap_eV": 0.79, "gap_type": "indirect", "valence_top_at": "X", "conduction_bottom_at": "L", "least_direct_gap_eV": 1.76, "least_direct_gap_at": "near k = (0.49, 0.46, 0.46)", "band_gap_with_spin_orbit_eV": 0.7, "least_direct_gap_with_spin_orbit_eV": 1.44}, "ground_state": {"method": "r²SCAN+rVV10", "program": "dft", "energy_above_hull_meV_per_atom": 17, "band_gap_eV": 0.45, "band_gap_with_spin_orbit_eV": 0.37, "magnetic_order": "none"}, "run_times": {"this_property": ["HSE06 single point with band energies (10 atoms, 3×3×3 k-mesh, bands at 4 k-points): 14 s on 32 vCPUs (Intel Xeon).", "HSE06 single point with band energies (10 atoms, 2×2×2 k-mesh, bands at 1 k-point): 11 s on 16 vCPUs (Intel Xeon).", "HSE06 single point (10 atoms, 3×3×3 k-mesh): 26 s on 16 vCPUs (Intel Xeon).", "HSE06+SOC single point with band energies (10 atoms, 2×2×2 k-mesh, bands at 1 k-point): 2.9 min on 32 vCPUs (AMD EPYC).", "Together these used 1.8 vCPU-hours."]}}